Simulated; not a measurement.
{"film": "amorphous In–Zn oxide (In:Zn = 2:1)", "defect": "one added O", "series": "Added O atoms in amorphous In–Zn oxide (In:Zn = 2:1), from site to site", "method": "Plane-wave PAW DFT in our DFT code, at the one k-point (¼, ¼, ¼) and at the film's own fixed lattice. r²SCAN found the structures, with the middle of a smooth cutoff at 330 eV in the searches and then at 540 eV. HSE06, DD-PBE0 and HISS are single points at those structures, at 510 eV. DD-PBE0 has 1/ε∞ = 0.246 of exact exchange, by the film's calculated ε∞, and HISS is a double range-separated hybrid. An even number of electrons was relaxed without spin, and then tested for a lower magnetic state in r²SCAN, but in the hybrids only at a peroxide's saddles with a narrow gap. \"HSE06, relaxed\" is no single point, but has each structure converged again in HSE06. At each charge DFT relaxed starting structures about the site. Where a first round of those gave a form of the wanted sort, with an even number of electrons, a learned potential proposed more. The lowest form of that sort was taken, which needn't be the lowest in the cell. Where hops were searched, it then settled, step by step, into any lower minimum that it reaches with its charge kept, either over less than 0.2 eV or, if that minimum is no hop away, by a way no higher than its lowest hop. The film wasn't annealed about it. At −2 the added O is an oxide ion like the rest, and is taken to be the one that is left over when all O are matched to the perfect film's sites by the least movement. At 0 two O are bonded, as a peroxide. The first starts lay within about 3.5 Å of the chosen O, and were followed wherever they relaxed to. The charge −1, which has one hole within 4.2 Å of the added O, was searched from their forms. A single hole counts as trapped if two atoms have at least 0.45 of its spin in r²SCAN, by Hirshfeld's moments. r²SCAN tends to spread a hole, and to distort the film too little about it. It may find none where a hybrid would, and the hybrids' single points may bind one too weakly. That, or a missed form, would make the correlation energy U too low. So a hole was also relaxed in HSE06 directly, with the metals pushed back from one O near the defect, and the spin set there. It began from r²SCAN's lowest minimum, or from the form with no hole, and r²SCAN's starts may include its result. In \"HSE06, relaxed\", levels and comparisons between sites take the lower of the two forms, unless that hole went over 4.2 Å away. Where it's over 0.1 eV the lower, those comparisons leave out the other methods' values that involve this charge, as a film's means always do. They leave out those values in every method where HSE06's hole didn't stay at the defect, and r²SCAN's lies over 0.2 eV above one that spread or went elsewhere. A hop moves the defect by over 1.5 Å, or changes which anions are bonded to each other. It keeps its charge all the way, and in r²SCAN has a barrier back of at least 0.15 eV. Ways on which the charge leaves for a band weren't aimed at, and don't count. An oxide ion often moves by pushing on the next, so any O within 3 Å of it may make that move. But where the spare's own place moves no more than 1.5 Å, it's called a rearrangement, and isn't ranked among the ion's hops. A peroxide's paths were searched without spin, so a lower one on which its two holes part would be missed. A hop's barrier is r²SCAN's highest saddle over the start, with no zero-point energy or correction for images. Where it has several, those within 0.1 eV of that one were tested too, and some lower ones, as where its prefactor is large. So was every saddle at which a peroxide's bond is over 1.6 Å long, or shared with a third O, as the hybrids raise those. Its rate adds the waiting time over any of them that lengthens the wait by a quarter or more in some method. An untested one may still be the slowest. A rate is along that one way, and counts no time in any minimum but the start. A hop's end may fall further. A single hop may be undone, so these aren't the activation energies of diffusion. Climbing-image nudged elastic bands (NEBs) ran towards the likeliest neighbouring minima. A saddle was sought at each hump, and any that converged was relaxed down both sides, until saddles, or NEBs with no hump, joined the two ends, or a few rounds had run. The lowest hops found are given, with each sort of end in turn. Rates are from harmonic transition-state theory with quantum modes and no thermal expansion, times Skodje and Truhlar's tunnelling factor for a parabolic barrier. A prefactor is one saddle's rate divided by exp(−barrier/kT), so it includes the zero-point energy, which the barrier leaves out. Every method's rate has r²SCAN's prefactor, in which any other mode within 15 cm⁻¹ of zero counts as 15. The modes are the whole cell's, at the lower cutoff. Structures and charges are r²SCAN's. A way that was still unjoined after a few rounds of NEBs was dropped, unless those put it under every joined hop, in which case more were run. In, Ga and Zn count as bonded to O, F or N within 2.65, 2.35 and 2.5 Å, and to Cl within 0.35 more. Two anions are bonded within 2.1 Å, or 2.3 with Cl. A metal's count of O leaves out an added O₂. Its bond to O is broken or made if it passes that length by 0.15 Å on both sides.", "film's_making": "The film is modelled by 8 cubic, periodic and stoichiometric cells of 168 atoms, with no surface and no hydrogen of their own. A learned potential cooled each from a melt, at 30 K/ps from 1,900 to 700 K, at no pressure. Most compositions were cooled more slowly, but those like this one then tend to crystallise. r²SCAN relaxed the cells to zero pressure, though a cube keeps a shear stress of about 1 GPa, and aged them: it put a vacancy (neutral, and +2) or a proton at each O, or a hydride beside each metal atom, relaxed, undid that and relaxed again, and kept any form that was over 0.04 eV lower with no O–O or metal–metal bond. A wider search can still find lower ones. A sputtered or ALD film isn't made so, and its structure may differ.", "known_errors": "At 14 sites of seven such defects in two compositions, r²SCAN's search was repeated with about twice the starts and paths. Two, of F and Cl in an O's place, found lower starts and hadn't ended. Of the others' 14 lowest barriers, eight stayed within 0.05 eV, and six fell, by 3 to 23%, so a lower hop is often missed. Converged again in cells four times as large, in r²SCAN at the lower cutoff, 13 barriers moved by 0.06 eV (root mean square; 4% of their mean), and one of them by about 20%. Another, which moves 26 atoms, didn't converge there. At the same structures, 94 r²SCAN barriers, none of them O₂'s, differed in VASP by 0.05 eV (root mean square; 4% of their mean), and the oxide ion's by 9%. Against the RPA at the same structures, 131 barriers of F, Cl, N₂ and the oxide ion differed by 8% in r²SCAN, 4% in HSE06, 5% in DD-PBE0 and 14% in HISS (root mean squares, over their mean of 1.3 eV). But 31 of a peroxide were on average 5% under the RPA's in r²SCAN, and 28% over it in HSE06, 33% in DD-PBE0 and 55% in HISS. These defects' prefactors weren't tested, and nor was the harmonic approximation.", "lab_check": "We know of no measured barrier or rate that is surely this defect's, so these values are unchecked.", "cell": {"atoms": "In48 Zn24 O96", "side_Å": 13.0, "film's_density_g/cm³": 6.48}, "site": "cell 2, site 156, an O that was chosen at random, apart from its cell's others", "charges": [{"charge": "−2", "start": {"it_is": "an oxide ion", "its_anions": [{"atom": "O", "its_metals_(and_how_many_O_each_has)": "Zn at 1.97 Å (4 O), In at 2.12 Å (6 O), In at 2.16 Å (6 O), Zn at 2.26 Å (5 O)", "Bader_charge_e": -1.27}]}, "other_charges'_lowest_forms,_with_electrons_at_the_conduction_edge": {"0": {"away_Å": 1.4, "over_this_start,_with_that_move_but_no_barrier_eV": {"r²SCAN": 0.54, "HSE06": 0.81, "DD-PBE0": 1.39, "HISS": 1.7, "HSE06, relaxed": 0.86}}, "−1": {"away_Å": 0.3, "over_this_start,_with_that_move_but_no_barrier_eV": {"r²SCAN": 0.31, "HSE06": 0.61, "DD-PBE0": 0.89, "HISS": 1.02, "HSE06, relaxed": 0.63}}}, "search": "22 relaxations at neighbouring places, 23 NEBs and 26 saddles, some of which may be the same", "hops": [{"hop": "the spare oxide ion moves on", "the_spare's_place_moves,_whichever_O_takes_it,_by_Å": 4.0, "saddles_on_the_way": 3, "film's_change": {"furthest_move": "O by 1.57 Å", "move_over_0.5_Å": "3 O and 2 Zn", "bonds_broken": "1 In–O and 3 Zn–O", "bonds_made": "3 In–O and 3 Zn–O"}, "saddle": {"its_unstable_mode_moves_most": "O", "moving_O's_metals": "Zn at 1.95 Å (4 O), In at 2.02 Å (6 O), In at 2.09 Å (6 O)", "atoms_within_3.5_Å_of_the_moving_O_xyz": "O 0.00 0.00 0.00; Zn 1.37 1.05 0.92; In -0.41 -1.98 -0.04; In -0.65 0.80 -1.82; O -0.05 2.27 1.29; O 1.51 0.97 -1.96; O -1.45 -1.27 -1.83; In 2.27 -0.95 -1.82; O 2.72 -0.12 1.52; O 1.50 -2.66 -0.97; O -0.26 -0.51 3.19; O 0.44 -2.80 1.74; O -2.27 -2.28 1.11; In -0.87 1.45 2.99", "imaginary_wavenumber_cm⁻¹": 77}, "end": {"it_is": "an oxide ion", "its_anions": [{"atom": "O", "its_metals_(and_how_many_O_each_has)": "Zn at 1.89 Å (4 O), In at 2.03 Å (5 O), In at 2.17 Å (7 O)", "Bader_charge_e": -1.25}]}, "end_over_the_start_eV": {"r²SCAN": 0.85, "HSE06": 0.92, "DD-PBE0": 0.92, "HISS": 1.07, "HSE06, relaxed": 0.9}, "barrier_eV": {"r²SCAN": 1.03, "HSE06": 1.08, "DD-PBE0": 1.08, "HISS": 1.21, "HSE06, relaxed": 1.06}, "barrier's_range_across_methods": {"eV": 0.18, "percent_of_their_mean": 16}, "zero-point_change_eV": -0.02, "other_saddles_that_slow_it": [{"over_r²SCAN's_highest_eV": {"r²SCAN": -0.08, "HSE06": -0.02, "DD-PBE0": -0.03, "HISS": 0.05}, "imaginary_wavenumber_cm⁻¹": 118, "zero-point_change_eV": -0.05, "prefactor_THz": {"100 °C": 160.0, "250 °C": 140.0, "400 °C": 140.0}}], "rates": {"100 °C": {"prefactor_THz": 40.0, "log10_of_the_rate_per_second": {"HSE06": -1.0, "DD-PBE0": -1.0, "HISS": -3.0, "HSE06, relaxed": -0.8}, "range_in_decades": 2.2}, "250 °C": {"prefactor_THz": 40.0, "log10_of_the_rate_per_second": {"HSE06": 3.1, "DD-PBE0": 3.1, "HISS": 1.7, "HSE06, relaxed": 3.3}, "range_in_decades": 1.6}, "400 °C": {"prefactor_THz": 40.0, "log10_of_the_rate_per_second": {"HSE06": 5.4, "DD-PBE0": 5.5, "HISS": 4.3, "HSE06, relaxed": 5.6}, "range_in_decades": 1.2}}, "notes": ["At the saddle, in r²SCAN, the highest filled level lies over the conduction edge or within 0.3 eV of it, so in a larger cell the band may take its electrons.", "At the end, in r²SCAN, the highest filled level lies over the conduction edge or within 0.3 eV of it, so in a larger cell the band may take its electrons.", "Its rates count the other saddle given too, while the barrier and the prefactor beside them are those of r²SCAN's highest alone. A height over it is from single points at both saddles, as the search left them, with spin tested only at a narrow gap. Relaxed HSE06 takes HSE06's."]}, {"hop": "the spare oxide ion moves on", "the_spare's_place_moves,_whichever_O_takes_it,_by_Å": 6.99, "saddles_on_the_way": 2, "film's_change": {"furthest_move": "O by 2.04 Å", "move_over_0.5_Å": "19 O, 6 Zn and 5 In", "bonds_broken": "14 In–O and 3 Zn–O", "bonds_made": "13 In–O and 5 Zn–O"}, "saddle": {"its_unstable_mode_moves_most": "In", "moving_O's_metals": "Zn at 1.99 Å (4 O), In at 2.11 Å (5 O), In at 2.24 Å (5 O)", "atoms_within_3.5_Å_of_the_moving_O_xyz": "O 0.00 0.00 0.00; Zn -1.18 1.60 -0.09; In 0.72 0.16 1.98; In -0.93 -2.03 -0.12; In 2.40 -0.95 -0.72; O 0.70 -2.42 1.12; O 2.64 0.04 1.08; O -1.24 -0.33 2.73; O -2.91 0.89 -0.01; O -1.30 -1.74 -2.15; O -0.68 2.39 -1.78; O 1.84 0.06 -2.60; Zn -2.87 -0.20 1.59; O 0.89 2.33 2.23; In 1.31 2.15 -2.27; O 1.59 -2.62 -1.55", "imaginary_wavenumber_cm⁻¹": 50}, "end": {"it_is": "an oxide ion", "its_anions": [{"atom": "O", "its_metals_(and_how_many_O_each_has)": "Zn at 1.88 Å (3 O), In at 2.02 Å (5 O), Zn at 2.11 Å (4 O), Zn at 2.23 Å (5 O)", "Bader_charge_e": -1.27}]}, "end_over_the_start_eV": {"r²SCAN": 0.32, "HSE06": 0.32, "DD-PBE0": 0.31, "HISS": 0.29, "HSE06, relaxed": 0.31}, "barrier_eV": {"r²SCAN": 1.19, "HSE06": 1.24, "DD-PBE0": 1.23, "HISS": 1.3, "HSE06, relaxed": 1.22}, "barrier's_range_across_methods": {"eV": 0.11, "percent_of_their_mean": 9}, "zero-point_change_eV": -0.03, "other_saddles_that_slow_it": [{"over_r²SCAN's_highest_eV": {"r²SCAN": -0.06, "HSE06": -0.01, "DD-PBE0": -0.01, "HISS": 0.06}, "imaginary_wavenumber_cm⁻¹": 26, "zero-point_change_eV": -0.04, "prefactor_THz": {"100 °C": 660.0, "250 °C": 630.0, "400 °C": 620.0}}], "rates": {"100 °C": {"prefactor_THz": 160.0, "log10_of_the_rate_per_second": {"r²SCAN": -1.8, "HSE06": -2.6, "DD-PBE0": -2.5, "HISS": -3.7, "HSE06, relaxed": -2.4}, "range_in_decades": 1.9}, "250 °C": {"prefactor_THz": 160.0, "log10_of_the_rate_per_second": {"r²SCAN": 2.7, "HSE06": 2.2, "DD-PBE0": 2.3, "HISS": 1.4, "HSE06, relaxed": 2.3}, "range_in_decades": 1.3}, "400 °C": {"prefactor_THz": 160.0, "log10_of_the_rate_per_second": {"r²SCAN": 5.3, "HSE06": 4.9, "DD-PBE0": 4.9, "HISS": 4.2, "HSE06, relaxed": 5.0}, "range_in_decades": 1.0}}, "notes": ["Its rates count the other saddle given too, while the barrier and the prefactor beside them are those of r²SCAN's highest alone. A height over it is from single points at both saddles, as the search left them, with spin tested only at a narrow gap. Relaxed HSE06 takes HSE06's.", "Much of the cell rearranges on the way, so its barrier and prefactor may depend strongly on the cell's size."]}], "barriers_of_the_other_hops_that_were_found,_in_r²SCAN_at_the_lower_cutoff_eV": [1.39, 1.46, 1.58], "notes": ["In r²SCAN, HSE06, DD-PBE0, HISS and relaxed HSE06, another charge's lowest form lies under the top of every hop that was found, so it may sooner change its charge. Doing so in place may take more."]}, {"charge": "0", "start": {"it_is": "a peroxide ion", "bonds": ["O–O at 1.491 Å"], "its_anions": [{"atom": "O", "its_metals_(and_how_many_O_each_has)": "Zn at 1.96 Å (4 O), In at 2.20 Å (6 O), In at 2.56 Å (5 O)", "Bader_charge_e": -0.73}, {"atom": "O", "its_metals_(and_how_many_O_each_has)": "Zn at 2.03 Å (4 O), In at 2.23 Å (6 O)", "Bader_charge_e": -0.69}]}, "other_charges'_lowest_forms,_with_electrons_at_the_conduction_edge": {"−1": {"away_Å": 1.2, "over_this_start,_with_that_move_but_no_barrier_eV": {"r²SCAN": -0.23, "HSE06": -0.21, "DD-PBE0": -0.49, "HISS": -0.68, "HSE06, relaxed": -0.23}}, "−2": {"away_Å": 1.4, "over_this_start,_with_that_move_but_no_barrier_eV": {"r²SCAN": -0.54, "HSE06": -0.81, "DD-PBE0": -1.39, "HISS": -1.7, "HSE06, relaxed": -0.86}}}, "search": "36 relaxations at neighbouring places, 20 NEBs and 25 saddles, some of which may be the same", "hops": [{"hop": "the O–O bond passes to another pair of O", "saddles_on_the_way": 1, "film's_change": {"furthest_move": "Zn by 1.57 Å", "move_over_0.5_Å": "2 Zn and 6 O", "bonds_broken": "3 In–O and 5 Zn–O", "bonds_made": "1 In–O and 6 Zn–O"}, "saddle": {"its_unstable_mode_moves_most": "O", "bonds": ["O–O at 2.027 Å", "O–O at 1.983 Å"], "its_anions": [{"atom": "O", "its_metals_(and_how_many_O_each_has)": "In at 2.10 Å (6 O), In at 2.14 Å (5 O), Zn at 2.18 Å (5 O)", "Bader_charge_e": -1.03}, {"atom": "O", "its_metals_(and_how_many_O_each_has)": "Zn at 1.92 Å (4 O), In at 2.12 Å (6 O), In at 2.20 Å (5 O)", "Bader_charge_e": -1.03}, {"atom": "O", "its_metals_(and_how_many_O_each_has)": "In at 2.21 Å (5 O), Zn at 2.22 Å (5 O)", "Bader_charge_e": -0.64}], "moving_O's_metals": "In at 2.21 Å (5 O), Zn at 2.22 Å (5 O)", "atoms_within_3.5_Å_of_the_moving_O_xyz": "O 0.00 0.00 0.00; O 1.56 0.95 0.76; O -1.86 -0.78 -0.19; In 0.82 -0.11 -2.05; Zn -1.68 0.97 1.09; O -1.26 -0.40 2.38; In 0.78 0.27 2.61; O -1.41 2.57 0.00; O 0.44 -2.20 -2.03; O -1.79 0.41 -2.62; Zn 3.20 0.07 0.30; O 1.02 2.01 -2.39; In -2.09 -2.15 1.44; In -2.11 -1.75 -2.03; O 2.94 -0.02 -1.74; O -0.49 -3.30 0.77; In 1.43 -3.09 -0.34; In -1.11 2.48 -2.18", "imaginary_wavenumber_cm⁻¹": 361}, "end": {"it_is": "a peroxide ion", "bonds": ["O–O at 1.476 Å"], "its_anions": [{"atom": "O", "its_metals_(and_how_many_O_each_has)": "In at 2.11 Å (5 O), In at 2.20 Å (5 O)", "Bader_charge_e": -0.73}, {"atom": "O", "its_metals_(and_how_many_O_each_has)": "In at 2.18 Å (5 O), In at 2.47 Å (6 O)", "Bader_charge_e": -0.64}]}, "end_over_the_start_eV": {"r²SCAN": 0.24, "HSE06": 0.14, "DD-PBE0": 0.14, "HISS": 0.11, "HSE06, relaxed": 0.13}, "barrier_eV": {"r²SCAN": 1.22, "HSE06": 1.75, "DD-PBE0": 1.75, "HISS": 2.28, "HSE06, relaxed": 1.73}, "barrier's_range_across_methods": {"eV": 1.07, "percent_of_their_mean": 61}, "zero-point_change_eV": -0.11, "rates": {"100 °C": {"prefactor_THz": 7500.0, "log10_of_the_rate_per_second": {"r²SCAN": -0.6, "HSE06": -7.7, "DD-PBE0": -7.7, "HISS": -15.0, "HSE06, relaxed": -7.5}, "range_in_decades": 14.4}, "250 °C": {"prefactor_THz": 4900.0, "log10_of_the_rate_per_second": {"r²SCAN": 4.0, "HSE06": -1.2, "DD-PBE0": -1.1, "HISS": -6.3, "HSE06, relaxed": -1.0}, "range_in_decades": 10.3}, "400 °C": {"prefactor_THz": 4100.0, "log10_of_the_rate_per_second": {"r²SCAN": 6.5, "HSE06": 2.5, "DD-PBE0": 2.5, "HISS": -1.5, "HSE06, relaxed": 2.6}, "range_in_decades": 8.0}}, "notes": ["Its prefactor is unusually large, as the modes are much softer at the saddle. The harmonic rate may be too high."]}], "barriers_of_the_other_hops_that_were_found,_in_r²SCAN_at_the_lower_cutoff_eV": [1.52, 1.53, 1.61, 1.67, 1.75], "notes": ["r²SCAN's search found a way at about 1.04 eV on which its charge or spin doesn't stay in place, and which isn't counted.", "In r²SCAN, HSE06, DD-PBE0, HISS and relaxed HSE06, another charge's lowest form lies under the top of every hop that was found, so it may sooner change its charge in a film that has free electrons. Doing so in place may take more."]}], "note_on_the_runs": "A run of rough relaxations has up to four, with the time of all and the steps of the longest.", "run_times": ["rough r²SCAN relaxations of a search, in our DFT code, 15 runs (169 atoms): 406 to 1,124 s each on 4 vCPUs (AMD EPYC, Intel Xeon).", "rough r²SCAN bands, with their saddles and descents, in our DFT code, 43 runs (169 atoms): 238 to 4,967 s each on 4 vCPUs (AMD EPYC, Intel Xeon).", "r²SCAN saddle search and single point, in our DFT code, 3 runs (169 atoms): 226 to 873 s each on 8 vCPUs (AMD EPYC, Intel Xeon).", "single points in HSE06, DD-PBE0, HISS, with the search for lower states, in our DFT code, 6 runs (169 atoms): 43 to 174 s each on one H100.", "HSE06 saddle search and single point, in our DFT code, 3 runs (169 atoms): 29 to 45 s each on one H100.", "r²SCAN relaxation and single point, in our DFT code, 3 runs (169 atoms): 283 to 711 s each on 8 vCPUs (Intel Xeon).", "HSE06 relaxation and single point, in our DFT code, 3 runs (169 atoms): 23 s each on one H100.", "the whole cell's rough r²SCAN force constants, by finite differences, in our DFT code, 7 runs (169 atoms): 183 to 236 s each on one H100.", "single points in r²SCAN, HSE06, DD-PBE0, HISS, with the search for lower states, in our DFT code, 4 runs (169 atoms): 40 to 68 s each on one H100."]}